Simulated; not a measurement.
{"formula": "Sc2Mn3Si5", "space_group": "Ibam", "property": "Bader charges", "method": {"name": "r²SCAN, with Bader's analysis of the density", "program": "our DFT code", "known_error": "In our tests on over 100 crystals, our DFT code's and VASP's mean charges of an element differed by 0.01 e in the median, and by about 0.3 e at most, in perchlorates, where our DFT code's match a calculation with all the electrons."}, "notes": ["Sites are numbered by element in the order of the structure's list, and are given only where an element's atoms differ by 0.05 e or more.", "A Bader charge is not an oxidation state: in a salt it's usually smaller, and in an alloy it also counts how the atoms share the space.", "Our own script averages the atoms' charges, and gives any maximum of the density on a bond between two like atoms of a non-metal or metalloid to those atoms.", "Electrons between the atoms, as in an electride, count as an atom's unless the density has a maximum there.", "The remaining notes are on the crystal's structure and ground state.", "r²SCAN can give a metal moments that are too large, or that the real one lacks, and can choose the wrong order."], "values": {"mean_charges_e": {"Sc": 1.58, "Mn": -0.2, "Si": -0.51}, "charges_of_unlike_sites_e": {"Mn1": 0.11, "Mn2": -0.36, "Si1": -0.32, "Si2": -0.47, "Si3": -0.64}, "mean_basin_volumes_Å3": {"Sc": 10.7, "Mn": 13.0, "Si": 16.4}}, "structure": {"cell": {"a": 9.185, "b": 11.914, "c": 5.211}, "sites": [["Sc", "8j", 0.234, 0.3568, 0], ["Mn", "4a", 0, 0, 0.25], ["Mn", "8j", 0.0794, 0.6483, 0], ["Si", "4b", 0.5, 0, 0.25], ["Si", "8g", 0, 0.2043, 0.25], ["Si", "8j", 0.1854, 0.0917, 0]], "relaxed_in": "r²SCAN", "starting_structure": "a guess, made by putting other elements into another crystal's structure, and relaxing or resizing it with learned potentials"}, "ground_state": {"method": "r²SCAN", "program": "our DFT code", "energy_above_hull_meV_per_atom": 38, "magnetic_order": "ferrimagnetic"}, "run_times": {"this_property": ["Our DFT code, r²SCAN single point with Bader charges (20 atoms, 360 k-points, spin-polarised): 46 s on 16 vCPUs (AMD EPYC)."]}}